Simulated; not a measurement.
{"series": "Reactions of SiH3Br in the gas: exchange at Si–Br", "what_changes": "the other molecule", "about": "These values are gathered from the members' own records, and the series may have further members that aren't given here. A pair of members is compared in the methods that have both. The methods disagree on it if two put it in opposite orders, each by more than any stated margin, and it's otherwise too close to tell if one is within that margin. Signs are counted likewise. A percentage is null where the mean size is within the margin. Agreement between methods doesn't show that they're right.", "quantities": [{"quantity": "the reaction's enthalpy at 298 K, in kJ/mol", "methods_and_checks": ["Single points in def2-TZVPD in PySCF, on ωB97X-D3(BJ) structures (or in a few cases ωB97X-V's) that the learned potential OrbMol-v2 proposed, with harmonic thermal terms. Each is one reaction of free molecules in the gas, which was listed by rule, and the pair may react faster in another way. Against measurements on small molecules, ωB97M-V missed three of our five marks. Its reaction enthalpies are off by 7 kJ/mol on average (8%) in 27 cases with no transition metal, which passed, and by 20 (24%) in 14 with one, which missed. Its 16 rates of abstraction are off threefold on average, which passed. Its 12 other rates are off twentyfold, and their changes between like cases by 106%, which missed. The worst are its only two of transition metals: Ti(NMe2)4 with NH3 is ten million times too slow, for no known reason, and Fe(CO)4 with H2, which changes spin, 20,000 times too fast. Its 20 activation energies are off by 7 kJ/mol (42%), which missed. In that order CCSD(T), which lacks that Ti case, is off by 6%, 16%, elevenfold, eightfold and 21%. Four more cases have no calculated rate. Nearly all the rates are of silanes and germanes, and none is of Mo, W, Ru, Rh or Ir, nor of an exchange between centres, a silylation, an addition to an oxo or a transfer of O."], "members": [{"member": "SiH3Br + AlH3 → SiH4 + AlH2Br", "note": "Its own record has doubts.", "ωB97M-V": -77.7, "PW6B95-D3(BJ)": -78.7, "PBE0-D3(BJ)": -77.7, "r²SCAN-D4": -81.3}, {"member": "SiH3Br + H2 → SiH4 + HBr", "ωB97M-V": 71.2, "PW6B95-D3(BJ)": 73.3, "PBE0-D3(BJ)": 71.9, "r²SCAN-D4": 75.6}], "agreement": {"margin": 4.0, "all methods": {"on_each_member's_sign": {"agree": 2, "disagree": 0}, "on_each_pair's_order": {"agree": 1, "disagree": 0}}, "PW6B95-D3(BJ) against ωB97M-V": {"on_each_member's_sign": {"agree": 2, "disagree": 0}, "on_each_pair's_order": {"agree": 1, "disagree": 0}, "mean_difference": 0.55, "mean_absolute_difference_as_percent_of_the_mean_size": 2.1, "mean_absolute_difference_in_changes_between_members_as_percent_of_their_mean_size": 2.1}, "PBE0-D3(BJ) against ωB97M-V": {"on_each_member's_sign": {"agree": 2, "disagree": 0}, "on_each_pair's_order": {"agree": 1, "disagree": 0}, "mean_difference": 0.35, "mean_absolute_difference_as_percent_of_the_mean_size": 0.5, "mean_absolute_difference_in_changes_between_members_as_percent_of_their_mean_size": 0.5}, "r²SCAN-D4 against ωB97M-V": {"on_each_member's_sign": {"agree": 2, "disagree": 0}, "on_each_pair's_order": {"agree": 1, "disagree": 0}, "mean_difference": 0.4, "mean_absolute_difference_as_percent_of_the_mean_size": 5.4, "mean_absolute_difference_in_changes_between_members_as_percent_of_their_mean_size": 5.4}}}, {"quantity": "the enthalpy of the fastest path's highest saddle over the free reactants at 298 K, in kJ/mol", "methods_and_checks": ["Single points in def2-TZVPD in PySCF, on ωB97X-D3(BJ) structures (or in a few cases ωB97X-V's) that the learned potential OrbMol-v2 proposed, with harmonic thermal terms. Each is one reaction of free molecules in the gas, which was listed by rule, and the pair may react faster in another way. Against measurements on small molecules, ωB97M-V missed three of our five marks. Its reaction enthalpies are off by 7 kJ/mol on average (8%) in 27 cases with no transition metal, which passed, and by 20 (24%) in 14 with one, which missed. Its 16 rates of abstraction are off threefold on average, which passed. Its 12 other rates are off twentyfold, and their changes between like cases by 106%, which missed. The worst are its only two of transition metals: Ti(NMe2)4 with NH3 is ten million times too slow, for no known reason, and Fe(CO)4 with H2, which changes spin, 20,000 times too fast. Its 20 activation energies are off by 7 kJ/mol (42%), which missed. In that order CCSD(T), which lacks that Ti case, is off by 6%, 16%, elevenfold, eightfold and 21%. Four more cases have no calculated rate. Nearly all the rates are of silanes and germanes, and none is of Mo, W, Ru, Rh or Ir, nor of an exchange between centres, a silylation, an addition to an oxo or a transfer of O."], "members": [{"member": "SiH3Br + AlH3 → SiH4 + AlH2Br", "note": "Its own record has doubts.", "ωB97M-V": 2.3, "PW6B95-D3(BJ)": -9.1, "PBE0-D3(BJ)": -12.3, "r²SCAN-D4": -12.8}, {"member": "SiH3Br + H2 → SiH4 + HBr", "ωB97M-V": 223.0, "PW6B95-D3(BJ)": 216.0, "PBE0-D3(BJ)": 204.8, "r²SCAN-D4": 206.9}], "agreement": {"margin": 4.0, "all methods": {"on_each_member's_sign": {"agree": 1, "disagree": 0, "too_close_to_tell": 1}, "on_each_pair's_order": {"agree": 1, "disagree": 0}}, "PW6B95-D3(BJ) against ωB97M-V": {"on_each_member's_sign": {"agree": 1, "disagree": 0, "too_close_to_tell": 1}, "on_each_pair's_order": {"agree": 1, "disagree": 0}, "mean_difference": -9.2, "mean_absolute_difference_as_percent_of_the_mean_size": 8.2, "mean_absolute_difference_in_changes_between_members_as_percent_of_their_mean_size": 2.0}, "PBE0-D3(BJ) against ωB97M-V": {"on_each_member's_sign": {"agree": 1, "disagree": 0, "too_close_to_tell": 1}, "on_each_pair's_order": {"agree": 1, "disagree": 0}, "mean_difference": -16.4, "mean_absolute_difference_as_percent_of_the_mean_size": 14.6, "mean_absolute_difference_in_changes_between_members_as_percent_of_their_mean_size": 1.6}, "r²SCAN-D4 against ωB97M-V": {"on_each_member's_sign": {"agree": 1, "disagree": 0, "too_close_to_tell": 1}, "on_each_pair's_order": {"agree": 1, "disagree": 0}, "mean_difference": -15.6, "mean_absolute_difference_as_percent_of_the_mean_size": 13.8, "mean_absolute_difference_in_changes_between_members_as_percent_of_their_mean_size": 0.5}}}]}